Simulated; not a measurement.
{"series": "Ti at the grain boundaries of Rh (fcc)", "what_changes": "the boundary", "about": "These values are gathered from the members' own records, and the series may have further members that aren't given here. A pair of members is compared in the methods that have both. The methods disagree on it if two put it in opposite orders, each by more than any stated margin, and it's otherwise too close to tell if one is within that margin. Signs are counted likewise. A percentage is null where the mean size is within the margin. Agreement between methods doesn't show that they're right.", "quantities": [{"quantity": "segregation energy, in eV: the guest's lowest form at the boundary less its lowest in the bulk, so negative where it's bound", "methods_and_checks": ["r²SCAN relaxations, from a learned potential's search, with the other methods as single points on those structures, scaled to their own lattices. They're at 0 K, with one guest in a small periodic cell. In our tests on 14 cases in metals, twice the area moved the lowest segregation energy by 0.04 eV on average (6% of the mean size, and at most 0.20 eV), and the change in the work of separation by 0.05 eV on average (5% of the mean size, and at most 0.39 eV). Harder searches on other potentials found a form over 0.05 eV lower, in the bulk or at the boundary, in none of 40 random cases, and on the faces in 1 of 40. This sort missed its lab check, of segregation energies in metals. Differences between guests' enthalpies in one metal were off by 0.43 eV, or 139% of their measured size. The median of three of our higher-energy boundaries stood for a polycrystal. Ours is the lowest site's energy at 0 K, while a measurement is made hot, and averages over many sites."], "members": [{"member": "Σ3 (111)[1-10] symmetric tilt boundary", "r²SCAN": -0.1, "PBEsol": -0.1, "RPBE": -0.08}, {"member": "Σ11 (113)[1-10] symmetric tilt boundary", "r²SCAN": -0.05, "PBEsol": -0.06, "RPBE": -0.04}, {"member": "Σ3 (112)[1-10] symmetric tilt boundary", "r²SCAN": -0.1, "PBEsol": -0.09, "RPBE": -0.09}, {"member": "Σ9 (221)[1-10] symmetric tilt boundary", "r²SCAN": -0.18, "PBEsol": -0.18, "RPBE": -0.16}, {"member": "Σ5 (001) twist boundary", "r²SCAN": -0.16, "PBEsol": -0.16, "RPBE": -0.14}, {"member": "Σ9 (114)[1-10] symmetric tilt boundary", "r²SCAN": -0.3, "PBEsol": -0.33, "RPBE": -0.28}, {"member": "Σ7 (321)[-111] symmetric tilt boundary", "r²SCAN": -0.02, "PBEsol": -0.05, "RPBE": -0.03}, {"member": "Σ5 (210)[001] symmetric tilt boundary", "r²SCAN": -0.07, "PBEsol": -0.08, "RPBE": -0.07}, {"member": "Σ5 (310)[001] symmetric tilt boundary", "r²SCAN": -0.18, "PBEsol": -0.17, "RPBE": -0.16}], "agreement": {"margin": 0.05, "all methods": {"on_each_member's_sign": {"agree": 7, "disagree": 0, "too_close_to_tell": 2}, "on_each_pair's_order": {"agree": 22, "disagree": 0, "too_close_to_tell": 14}}, "PBEsol against r²SCAN": {"on_each_member's_sign": {"agree": 7, "disagree": 0, "too_close_to_tell": 2}, "on_each_pair's_order": {"agree": 23, "disagree": 0, "too_close_to_tell": 13}, "mean_difference": -0.00667, "mean_absolute_difference_as_percent_of_the_mean_size": 8.6, "mean_absolute_difference_in_changes_between_members_as_percent_of_their_mean_size": 17.3}, "RPBE against r²SCAN": {"on_each_member's_sign": {"agree": 7, "disagree": 0, "too_close_to_tell": 2}, "on_each_pair's_order": {"agree": 23, "disagree": 0, "too_close_to_tell": 13}, "mean_difference": 0.0122, "mean_absolute_difference_as_percent_of_the_mean_size": 11.2, "mean_absolute_difference_in_changes_between_members_as_percent_of_their_mean_size": 11.7}}}, {"quantity": "change in the ideal work of separation, in eV for each guest, when the boundary is parted into two free faces, with the guest in its lowest form on or just under either face", "methods_and_checks": ["r²SCAN relaxations, from a learned potential's search, with the other methods as single points on those structures, scaled to their own lattices. They're at 0 K, with one guest in a small periodic cell. In our tests on 14 cases in metals, twice the area moved the lowest segregation energy by 0.04 eV on average (6% of the mean size, and at most 0.20 eV), and the change in the work of separation by 0.05 eV on average (5% of the mean size, and at most 0.39 eV). Harder searches on other potentials found a form over 0.05 eV lower, in the bulk or at the boundary, in none of 40 random cases, and on the faces in 1 of 40. This sort passed its lab check, of the sign of a guest's effect on cohesion in metals. Most of those measurements are loose, and the size of the change is unchecked."], "members": [{"member": "Σ3 (111)[1-10] symmetric tilt boundary", "note": "In r²SCAN, on the faces, the cell without the guest is magnetic, which may be an artefact.", "r²SCAN": -0.32, "PBEsol": -0.31, "RPBE": -0.31}, {"member": "Σ11 (113)[1-10] symmetric tilt boundary", "r²SCAN": -0.06, "PBEsol": -0.06, "RPBE": -0.06}, {"member": "Σ3 (112)[1-10] symmetric tilt boundary", "r²SCAN": -0.21, "PBEsol": -0.2, "RPBE": -0.19}, {"member": "Σ9 (221)[1-10] symmetric tilt boundary", "note": "In r²SCAN, on the faces, the cell without the guest is magnetic, which may be an artefact.", "r²SCAN": -0.26, "PBEsol": -0.27, "RPBE": -0.26}, {"member": "Σ5 (001) twist boundary", "r²SCAN": -0.2, "PBEsol": -0.17, "RPBE": -0.18}, {"member": "Σ9 (114)[1-10] symmetric tilt boundary", "note": "In r²SCAN, on the faces, the cell without the guest is magnetic, which may be an artefact. So its faces are metastable, and the value of a guest that disturbs them is unsure by up to about 0.5 eV.", "r²SCAN": -0.27, "PBEsol": -0.23, "RPBE": -0.25}, {"member": "Σ7 (321)[-111] symmetric tilt boundary", "note": "In r²SCAN, on the faces, the cell without the guest is magnetic, which may be an artefact.", "r²SCAN": -0.3, "PBEsol": -0.26, "RPBE": -0.26}, {"member": "Σ5 (210)[001] symmetric tilt boundary", "note": "In r²SCAN, on the faces, the cell without the guest is magnetic, which may be an artefact.", "r²SCAN": -0.22, "PBEsol": -0.2, "RPBE": -0.2}, {"member": "Σ5 (310)[001] symmetric tilt boundary", "r²SCAN": -0.16, "PBEsol": -0.17, "RPBE": -0.16}], "agreement": {"margin": 0.05, "all methods": {"on_each_member's_sign": {"agree": 9, "disagree": 0}, "on_each_pair's_order": {"agree": 20, "disagree": 0, "too_close_to_tell": 16}}, "PBEsol against r²SCAN": {"on_each_member's_sign": {"agree": 9, "disagree": 0}, "on_each_pair's_order": {"agree": 20, "disagree": 0, "too_close_to_tell": 16}, "mean_difference": 0.0144, "mean_absolute_difference_as_percent_of_the_mean_size": 8.5, "mean_absolute_difference_in_changes_between_members_as_percent_of_their_mean_size": 25.5}, "RPBE against r²SCAN": {"on_each_member's_sign": {"agree": 9, "disagree": 0}, "on_each_pair's_order": {"agree": 21, "disagree": 0, "too_close_to_tell": 15}, "mean_difference": 0.0144, "mean_absolute_difference_as_percent_of_the_mean_size": 6.5, "mean_absolute_difference_in_changes_between_members_as_percent_of_their_mean_size": 16.4}}}]}